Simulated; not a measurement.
{"formula": "Nb3WMo4", "space_group": "P4/mmm", "property": "plasma frequency and Fermi velocity", "method": {"name": "r²SCAN", "program": "The DFT code and BoltzTraP2 26.3.1", "known_error": "In our tests on 28 metals, its plasma frequencies missed the measured ones by 13% in the median and were mostly too high, most of all in the magnets Fe and FeSn, at 1.7 and 2.6 times the measured."}, "notes": ["BoltzTraP2 interpolated the bands from 2431 irreducible k-points. The sums over the Fermi surface are at 300 K, without spin–orbit coupling. The plasma frequency is Drude's, unscreened. All electrons are taken to have one mean free path λ, which isn't calculated. Correlations that make electrons heavier are left out."], "caution": "The crystal's structure or ground state is in some doubt; see the notes after the results.", "structure": {"cell": {"a": 4.529, "c": 6.406}, "sites": [["Nb", "1a", 0, 0, 0], ["Nb", "1b", 0, 0, 0.5], ["Nb", "1c", 0.5, 0.5, 0], ["W", "1d", 0.5, 0.5, 0.5], ["Mo", "4i", 0, 0.5, 0.2528]], "relaxed_in": "r²SCAN", "starting_structure": "a guess, made by putting other elements into another crystal's structure, and relaxing or resizing it with learned potentials"}, "values": {"plasma_frequency_eV": 7.78, "rms_fermi_velocity_1e5_m_per_s": 8.73, "resistivity_times_mean_free_path_1e-16_ohm_m2": 7.43, "lowest_plasma_frequency_eV": 7.72, "highest_plasma_frequency_eV": 7.89, "resistivity_times_mean_free_path_along_best_axis_1e-16_ohm_m2": 7.24, "resistivity_times_mean_free_path_along_worst_axis_1e-16_ohm_m2": 7.53}, "ground_state": {"method": "r²SCAN", "program": "dft", "energy_above_hull_meV_per_atom": 1, "magnetic_order": "none"}, "notes_on_the_results": {"notes": ["The plasma frequency is 7.72 eV in the ab plane and 7.89 along c, with a root mean square of 7.78. On their own k-mesh, these sums have 0.50 states per eV and atom at the Fermi level.", "The resistivity times λ is 7.53 × 10⁻¹⁶ Ω m² in the ab plane and 7.24 along c, with a harmonic mean of 7.43.", "The remaining notes are on the crystal's structure and ground state.", "Learned potentials relaxed some other structures of this formula and put them higher, and DFT didn't calculate them, so one may still be lower."]}, "run_times": {"this_property": ["r²SCAN single point with band energies, 2 runs (8 atoms, 360 k-points): 13 s (bands at 160 k-points) and 14 s (bands at 63 k-points) on 4 vCPUs (AMD EPYC).", "r²SCAN single point with band energies, 8 runs (8 atoms, 360 k-points): from 6 s (bands at 320 k-points) to 19 s (bands at 1,216 k-points) on 16 vCPUs (AMD EPYC), summing to 98 s.", "BoltzTraP2, band interpolation and Boltzmann transport, 5 runs (8 atoms, 8 bands): from 16 s (63 irreducible k-points) to 50 s (2,431 irreducible k-points) on 4 vCPUs (AMD EPYC), summing to 2.1 min.", "Together these used 36 vCPU-minutes."]}}